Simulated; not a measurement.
{"property": "migration barrier, by several methods", "host": "Si", "host_structure": "diamond-cubic", "defect": "interstitial Sb", "charge": 1, "unpaired_electrons": 0, "definition": "The highest point of the lowest path that was found on which the guest can travel without end in at least one direction, counted from the defect's lowest form (a form is a relaxed local minimum), at a fixed charge and spin. As for diffusion in equilibrium, the path needn't pass through that form, though a guest that starts there has to get out of it first. The guest may take a host atom's site while that atom stays beside it (within 3.3 Å for the lowest form, unless the path has a lower one, and about 4.7 Å on the way, or 0.3 Å more in the larger cell). It leaves out the energy to form the defect, and any trapping at others. That path is r²SCAN's, for travel in all three dimensions. A rough first look in r²SCAN tried the charges +3, +1, 0 and −1. This one was taken as the lowest of those over part of the gap. It needn't be the stable one at a given Fermi level.", "in_every_method": "The structures are r²SCAN's, in fixed supercells on the host's r²SCAN lattice, and the other methods' values are at those. A method shares the doubts of those that it builds on. There is no zero-point, thermal or spin–orbit term, and the two functionals have no added dispersion term. The values are for supercells with no spin polarisation, and a state with opposite moments on two parts of the defect can be lower. A charged cell has a uniform background, and no correction, which would nearly cancel in a barrier.", "check_against_measurements": "The measured barriers were of guests and vacancies, mostly in silicon, all under 2.1 eV, and none of a halogen. RPA+ and CCSD(T) came no nearer than r²SCAN. The search can miss a lower form or path, which no later method would mend, and a measured barrier can include trapping or be along a harder direction.", "methods": [{"method": "r²SCAN", "program": "dft", "how": "Plane-wave PAW DFT, on the host's r²SCAN lattice, with the supercell fixed and all atoms free. Forms were relaxed from many starts and joined by climbing-image elastic bands, in r²SCAN at 420 eV, in 64 sites with 2×2×2 k-points. The search then went on from its low forms and hops in 216 sites with one mean-value k-point. In all it took 222 relaxations and 142 bands in r²SCAN. r²SCAN's barrier is from single points on the deciding structures, at 520 eV with 2×2×2 k-points. Those runs were made earlier, and aren't among the times below.", "known_error": "It missed 20 measured barriers in covalent semiconductors by 0.11 eV on average (at worst 0.75 too low).", "doubts": ["Some of these results are doubtful; see the notes after them."], "barrier_eV": 1.03, "notes_on_the_results": {"doubts": ["In r²SCAN a form with the displaced host atom further from the guest, or the host further rearranged, lies up to 0.3 eV below the lowest compact form. It isn't the zero here, so the barrier may be too low by that much, or the defect may break up before it travels."]}}, {"method": "HSE06", "program": "dft", "how": "r²SCAN's value, plus the change from r²SCAN to HSE06 in self-consistent single points, in 64 sites at 520 eV with 2×2×2 k-points.", "known_error": "It missed 20 measured barriers in covalent semiconductors by 0.14 eV on average (at worst 0.76 too low).", "barrier_eV": 0.92}, {"method": "RPA+ on r²SCAN's orbitals", "program": "dft", "how": "r²SCAN's value, plus the change from r²SCAN to exact exchange with random-phase correlation and a local short-range correction, evaluated once on r²SCAN's orbitals. That is for the whole cell of 64 sites at 500 eV, without the cores' correlation, at the one k-point (½, ½, 0).", "known_error": "It missed 19 measured barriers in covalent semiconductors by 0.11 eV on average (at worst 0.78 too low). Another k-point moved its change by up to 0.24 eV in a test with a small gap, and by 0.03 or less in four others.", "doubts": ["Some of these results are doubtful; see the notes after them."], "barrier_eV": 0.73, "each_run_with_its_scf": ["6.0 minutes on 32 vCPUs, with 14 GiB", "5.7 minutes on 32 vCPUs, with 14 GiB"], "notes_on_the_results": {"doubts": ["r²SCAN's gap at that k-point is only 0.36 eV in one structure, and the RPA is unsure at small gaps."]}}, {"method": "RPA+ on HSE06's orbitals", "program": "dft", "how": "HSE06's value, plus the change from HSE06 to exact exchange with random-phase correlation and a local short-range correction, evaluated once on HSE06's orbitals. That is for the whole cell of 64 sites at 500 eV, without the cores' correlation, at the one k-point (½, ½, 0).", "known_error": "It missed 20 measured barriers in covalent semiconductors by 0.11 eV on average (at worst 0.77 too low). Other k-points moved its change by up to 0.05 eV in five hops in Si and Ge.", "barrier_eV": 0.78, "each_run_with_its_scf": ["7.9 minutes on 32 vCPUs, with 18 GiB", "7.4 minutes on 32 vCPUs, with 18 GiB"]}, {"method": "CCSD(T) embedded in RPA+", "program": "dft", "how": "The value in RPA+ on HSE06's orbitals, plus the change when coupled cluster with singles, doubles and perturbative triples replaces it for a region around the defect, in the same cell and at the same k-point. It keeps about 8 to 11 virtual natural orbitals for each occupied one, with an MP2 correction for more. The rest of the crystal stays in RPA+.", "known_error": "It missed 20 measured barriers in covalent semiconductors by 0.11 eV on average (at worst 0.73 too low). A larger region or more virtual orbitals moved it by up to 0.03 eV in five simple closed-shell hops.", "why_null": "It wasn't run, since a region of whole shells, with all the nearest neighbours of the atoms that change, would have over about 48 occupied orbitals, the limit that was set for these machines' memory.", "barrier_eV": null}], "structures": {"about": "r²SCAN's places in the smaller cell, in Å, of the atoms near the change, at the minimum and then at the saddle, where like atoms are paired by nearness. The saddle needn't lie beside the minimum, so the arrows needn't show a single hop, and an atom's periodic image may be nearer to the guest than the place that is shown.", "unit_cell_ang": [[5.444, 0.0, 0.0], [0.0, 5.444, 0.0], [0.0, 0.0, 5.444]], "supercell_ang": [[0.0, -10.888, 0.0], [-10.888, 0.0, 0.0], [0.0, 0.0, -10.888]], "atoms": ["Sb 0.00 0.00 0.00 → 1.45 -0.75 -0.04", "Si -1.84 1.85 1.85 → -0.59 0.52 0.41", "Si 1.49 -1.49 -1.50 → 1.91 -2.02 -2.09", "Si -1.41 1.41 -1.61 → -1.42 1.41 -1.53", "Si 0.06 -2.80 -2.80 → -0.03 -2.90 -2.92", "Si -1.41 -1.61 1.41 → -1.42 -1.42 1.42", "Si 2.80 -0.06 -2.80 → 2.91 -0.07 -2.91", "Si 2.80 -2.80 -0.06 → 2.96 -2.99 -0.07", "Si -1.31 1.31 4.10 → -1.33 1.30 4.05", "Si -1.31 4.10 1.31 → -1.33 4.05 1.29", "Si -4.10 1.30 1.30 → -4.04 1.29 1.31", "Si 0.20 2.72 2.72 → -0.02 2.77 2.76", "Si -2.73 -0.20 2.72 → -2.74 -0.06 2.75", "Si -2.73 2.72 -0.20 → -2.72 2.70 -0.06", "Si 1.61 1.41 1.41 → 1.43 1.50 1.46", "Si 1.43 -4.15 -4.15 → 1.44 -4.20 -4.22", "Si 4.16 -1.44 1.29 → 4.17 -1.45 1.31", "Si 2.84 -0.09 2.69 → 2.81 -0.04 2.67", "Si 4.14 -1.43 -4.15 → 4.24 -1.43 -4.23", "Si 4.14 -4.14 -1.43 → 4.25 -4.26 -1.51"]}, "run_times": ["r²SCAN single point, in the DFT code, 2 runs (65 atoms): 11 to 14 s each on 16 vCPUs (AMD EPYC).", "HSE06 single point, in the DFT code, 2 runs (65 atoms): 68 to 77 s each on 16 vCPUs (AMD EPYC).", "RPA+ single point on r²SCAN's orbitals, in the DFT code, 2 runs (65 atoms): 342 to 359 s each on 32 vCPUs (AMD EPYC).", "RPA+ single point on HSE06's orbitals, in the DFT code, 2 runs (65 atoms): 444 to 474 s each on 32 vCPUs (AMD EPYC)."]}